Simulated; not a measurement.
{"series": "added HCl, on a rearranged form of amorphous Al₂O₃ with OH", "what_changes": "the coverage", "about": "These values are gathered from the members' own records, and the series may have further members that aren't given here. A pair of members is compared in the methods that have both. The methods disagree on it if two put it in opposite orders, each by more than any stated margin, and it's otherwise too close to tell if one is within that margin. Signs are counted likewise. A percentage is null where the mean size is within the margin. Agreement between methods doesn't show that they're right.", "quantities": [{"quantity": "the mean energy of HCl(g) → HCl(surface, split or whole), in eV", "methods_and_checks": ["r²SCAN+rVV10, on the lowest structures that a search on learned potentials and DFT's relaxations found. A mean or a change counts from the starting surface. RPBE, rev-vdW-DF2 and HSE06 are single points on the r²SCAN+rVV10 structures and lattice, and of those only rev-vdW-DF2 has dispersion. The cell keeps the untreated lattice, so a modified layer can be strained. Energies have no zero-point, thermal or spin–orbit terms, and none is a barrier. These values haven't been checked against measurements. The starting surface is a rearranged form, which a search with nothing added found below the surface as it was first made."], "members": [{"member": "0.9 per nm²", "note": "Back bonds broken in the cell: 1. Added atoms that lie beneath a neighbour, other than H on N, O or a halogen: 0. Still whole: 0 of the 1 HCl.", "r²SCAN+rVV10": -1.72, "RPBE": -1.13, "rev-vdW-DF2": -1.52, "HSE06": -1.54}, {"member": "1.8 per nm²", "note": "Back bonds broken in the cell: 2. Added atoms that lie beneath a neighbour, other than H on N, O or a halogen: 0. Atoms other than H, N, O, S and halogens that lie over 1.2 Å from the starting places that they best match: 1 Al (up to 1.2 Å). Still whole: 0 of the 2 HCl. New bonds to the starting surface's terminal groups aren't counted, though those can take part.", "r²SCAN+rVV10": -1.4, "RPBE": -0.8, "rev-vdW-DF2": -1.2, "HSE06": -1.18}, {"member": "3.6 per nm²", "note": "Back bonds broken in the cell: 3. Added atoms that lie beneath a neighbour, other than H on N, O or a halogen: 0. Atoms other than H, N, O, S and halogens that lie over 1.2 Å from the starting places that they best match: 1 Al (up to 1.2 Å). Still whole: 0 of the 4 HCl. New bonds to the starting surface's terminal groups aren't counted, though those can take part. Formed, and still on the surface: 1 H₂O (1 bonded to an atom of the surface).", "r²SCAN+rVV10": -1.24, "RPBE": -0.62, "rev-vdW-DF2": -1.07, "HSE06": -0.99}, {"member": "5.4 per nm²", "note": "Back bonds broken in the cell: 4. Added atoms that lie beneath a neighbour, other than H on N, O or a halogen: 0. Atoms other than H, N, O, S and halogens that lie over 1.2 Å from the starting places that they best match: 2 Al (up to 3.5 Å; 1 lifted by over 1.5 Å, and at most 2.3). Still whole: 0 of the 6 HCl. New bonds to the starting surface's terminal groups aren't counted, though those can take part. Formed, and still on the surface: 2 H₂O (2 bonded to an atom of the surface).", "r²SCAN+rVV10": -1.07, "RPBE": -0.49, "rev-vdW-DF2": -0.92, "HSE06": -0.82}, {"member": "7.2 per nm²", "note": "Back bonds broken in the cell: 3. Added atoms that lie beneath a neighbour, other than H on N, O or a halogen: 0. Atoms other than H, N, O, S and halogens that lie over 1.2 Å from the starting places that they best match: 1 Al (up to 3.6 Å; 1 lifted by over 1.5 Å, and at most 2.3). Still whole: 2 of the 8 HCl. New bonds to the starting surface's terminal groups aren't counted, though those can take part. Formed, and still on the surface: 2 H₂O (2 bonded to an atom of the surface).", "r²SCAN+rVV10": -0.9, "RPBE": -0.35, "rev-vdW-DF2": -0.78, "HSE06": -0.66}], "agreement": {"margin": 0.03, "all methods": {"on_each_member's_sign": {"agree": 5, "disagree": 0}, "on_each_pair's_order": {"agree": 10, "disagree": 0}}, "RPBE against r²SCAN+rVV10": {"on_each_member's_sign": {"agree": 5, "disagree": 0}, "on_each_pair's_order": {"agree": 10, "disagree": 0}, "mean_difference": 0.588, "mean_absolute_difference_as_percent_of_the_mean_size": 46.4, "mean_absolute_difference_in_changes_between_members_as_percent_of_their_mean_size": 8.1}, "rev-vdW-DF2 against r²SCAN+rVV10": {"on_each_member's_sign": {"agree": 5, "disagree": 0}, "on_each_pair's_order": {"agree": 10, "disagree": 0}, "mean_difference": 0.168, "mean_absolute_difference_as_percent_of_the_mean_size": 13.3, "mean_absolute_difference_in_changes_between_members_as_percent_of_their_mean_size": 10.7}, "HSE06 against r²SCAN+rVV10": {"on_each_member's_sign": {"agree": 5, "disagree": 0}, "on_each_pair's_order": {"agree": 10, "disagree": 0}, "mean_difference": 0.228, "mean_absolute_difference_as_percent_of_the_mean_size": 18.0, "mean_absolute_difference_in_changes_between_members_as_percent_of_their_mean_size": 8.6}}}, {"quantity": "the rise of the vacuum level over the slab's inside, in eV", "methods_and_checks": ["r²SCAN+rVV10, on the lowest structures that a search on learned potentials and DFT's relaxations found. A mean or a change counts from the starting surface. RPBE, rev-vdW-DF2 and HSE06 are single points on the r²SCAN+rVV10 structures and lattice, and of those only rev-vdW-DF2 has dispersion. The cell keeps the untreated lattice, so a modified layer can be strained. Energies have no zero-point, thermal or spin–orbit terms, and none is a barrier. These values haven't been checked against measurements. The starting surface is a rearranged form, which a search with nothing added found below the surface as it was first made. A rebuilt layer's shift of levels depends on the structure that its search ended in, which all the methods share. In 76 such layers a second search moved it by a mean 22% (0.24 eV) in r²SCAN+rVV10, and by up to 2 eV, with a change of sign. It moved 78 plain overlayers' shifts by a mean 4%, and seven of those by 0.05 to 0.5 eV."], "members": [{"member": "0.9 per nm²", "r²SCAN+rVV10": 0.17, "RPBE": 0.18, "rev-vdW-DF2": 0.16, "HSE06": 0.18}, {"member": "1.8 per nm²", "r²SCAN+rVV10": 0.73, "RPBE": 0.73, "rev-vdW-DF2": 0.68, "HSE06": 0.74}, {"member": "3.6 per nm²", "r²SCAN+rVV10": 1.93, "RPBE": 1.91, "rev-vdW-DF2": 1.83, "HSE06": 1.97}, {"member": "5.4 per nm²", "r²SCAN+rVV10": 1.72, "RPBE": 1.71, "rev-vdW-DF2": 1.63, "HSE06": 1.76}, {"member": "7.2 per nm²", "r²SCAN+rVV10": 1.81, "RPBE": 1.8, "rev-vdW-DF2": 1.71, "HSE06": 1.85}], "agreement": {"margin": 0.03, "all methods": {"on_each_member's_sign": {"agree": 5, "disagree": 0}, "on_each_pair's_order": {"agree": 10, "disagree": 0}}, "RPBE against r²SCAN+rVV10": {"on_each_member's_sign": {"agree": 5, "disagree": 0}, "on_each_pair's_order": {"agree": 10, "disagree": 0}, "mean_difference": -0.006, "mean_absolute_difference_as_percent_of_the_mean_size": 0.8, "mean_absolute_difference_in_changes_between_members_as_percent_of_their_mean_size": 1.5}, "rev-vdW-DF2 against r²SCAN+rVV10": {"on_each_member's_sign": {"agree": 5, "disagree": 0}, "on_each_pair's_order": {"agree": 10, "disagree": 0}, "mean_difference": -0.07, "mean_absolute_difference_as_percent_of_the_mean_size": 5.5, "mean_absolute_difference_in_changes_between_members_as_percent_of_their_mean_size": 5.0}, "HSE06 against r²SCAN+rVV10": {"on_each_member's_sign": {"agree": 5, "disagree": 0}, "on_each_pair's_order": {"agree": 10, "disagree": 0}, "mean_difference": 0.028, "mean_absolute_difference_as_percent_of_the_mean_size": 2.2, "mean_absolute_difference_in_changes_between_members_as_percent_of_their_mean_size": 2.0}}}, {"quantity": "the energy to take off H₂O(g), in eV", "methods_and_checks": ["r²SCAN+rVV10. Each value is one local removal from the lowest structure that a search found, with ligands from within 5 Å. What stays behind was only relaxed, so a value is an upper bound, and can jump by several eV between members with the atom that was within reach and how well its hole heals. All the methods share those structures, so their agreement doesn't make such a jump a trend in etching. None has been checked against a measurement. RPBE, rev-vdW-DF2 and HSE06 are single points on the r²SCAN+rVV10 structures and lattice, and of those only rev-vdW-DF2 has dispersion. The cell keeps the untreated lattice, so a modified layer can be strained. Energies have no zero-point, thermal or spin–orbit terms, and none is a barrier."], "members": [{"member": "0.9 per nm²", "note": "Bonds cut: 1 Al–O. It had 2 of its 2 ligands already.", "r²SCAN+rVV10": 1.27, "RPBE": 0.57, "rev-vdW-DF2": 1.12, "HSE06": 0.94}, {"member": "1.8 per nm²", "note": "Bonds cut: 1 Al–O. It had 2 of its 2 ligands already.", "r²SCAN+rVV10": 1.1, "RPBE": 0.39, "rev-vdW-DF2": 0.96, "HSE06": 0.77}, {"member": "3.6 per nm²", "note": "Bonds cut: 1 Al–O. It had 2 of its 2 ligands already.", "r²SCAN+rVV10": 1.25, "RPBE": 0.59, "rev-vdW-DF2": 1.11, "HSE06": 0.94}, {"member": "5.4 per nm²", "note": "Bonds cut: 1 Al–O. It had 2 of its 2 ligands already.", "r²SCAN+rVV10": 1.05, "RPBE": 0.5, "rev-vdW-DF2": 0.94, "HSE06": 0.78}, {"member": "7.2 per nm²", "note": "Bonds cut: 1 Al–O. It had 2 of its 2 ligands already.", "r²SCAN+rVV10": 1.2, "RPBE": 0.55, "rev-vdW-DF2": 1.06, "HSE06": 0.91}], "agreement": {"margin": 0.03, "all methods": {"on_each_member's_sign": {"agree": 5, "disagree": 0}, "on_each_pair's_order": {"agree": 6, "disagree": 1, "too_close_to_tell": 3}}, "RPBE against r²SCAN+rVV10": {"on_each_member's_sign": {"agree": 5, "disagree": 0}, "on_each_pair's_order": {"agree": 7, "disagree": 1, "too_close_to_tell": 2}, "mean_difference": -0.654, "mean_absolute_difference_as_percent_of_the_mean_size": 55.7, "mean_absolute_difference_in_changes_between_members_as_percent_of_their_mean_size": 62.7}, "rev-vdW-DF2 against r²SCAN+rVV10": {"on_each_member's_sign": {"agree": 5, "disagree": 0}, "on_each_pair's_order": {"agree": 8, "disagree": 0, "too_close_to_tell": 2}, "mean_difference": -0.136, "mean_absolute_difference_as_percent_of_the_mean_size": 11.6, "mean_absolute_difference_in_changes_between_members_as_percent_of_their_mean_size": 13.6}, "HSE06 against r²SCAN+rVV10": {"on_each_member's_sign": {"agree": 5, "disagree": 0}, "on_each_pair's_order": {"agree": 6, "disagree": 0, "too_close_to_tell": 4}, "mean_difference": -0.306, "mean_absolute_difference_as_percent_of_the_mean_size": 26.1, "mean_absolute_difference_in_changes_between_members_as_percent_of_their_mean_size": 27.1}}}, {"quantity": "the energy to take off AlCl₃(g), in eV", "methods_and_checks": ["r²SCAN+rVV10. Each value is one local removal from the lowest structure that a search found, with ligands from within 5 Å. What stays behind was only relaxed, so a value is an upper bound, and can jump by several eV between members with the atom that was within reach and how well its hole heals. All the methods share those structures, so their agreement doesn't make such a jump a trend in etching. None has been checked against a measurement. RPBE, rev-vdW-DF2 and HSE06 are single points on the r²SCAN+rVV10 structures and lattice, and of those only rev-vdW-DF2 has dispersion. The cell keeps the untreated lattice, so a modified layer can be strained. Energies have no zero-point, thermal or spin–orbit terms, and none is a barrier."], "members": [{"member": "3.6 per nm²", "note": "Bonds cut: 4 Al–O and 1 Al–Cl. It had 1 of its 3 ligands, and took 2 from other atoms.", "r²SCAN+rVV10": 3.48, "RPBE": 1.63, "rev-vdW-DF2": 3.05, "HSE06": 2.62}, {"member": "5.4 per nm²", "note": "Bonds cut: 1 Al–O. It had 3 of its 3 ligands already.", "r²SCAN+rVV10": 3.09, "RPBE": 1.36, "rev-vdW-DF2": 2.74, "HSE06": 2.26}, {"member": "7.2 per nm²", "note": "Bonds cut: 4 Al–O and 1 Cl–H. It had 1 of its 3 ligands, and took 2 from other atoms. With the rest in its lowest known form it would be 2.30 eV in r²SCAN+rVV10.", "r²SCAN+rVV10": 2.54, "RPBE": 0.9, "rev-vdW-DF2": 2.27, "HSE06": 1.72}], "agreement": {"margin": 0.03, "all methods": {"on_each_member's_sign": {"agree": 3, "disagree": 0}, "on_each_pair's_order": {"agree": 3, "disagree": 0}}, "RPBE against r²SCAN+rVV10": {"on_each_member's_sign": {"agree": 3, "disagree": 0}, "on_each_pair's_order": {"agree": 3, "disagree": 0}, "mean_difference": -1.74, "mean_absolute_difference_as_percent_of_the_mean_size": 57.3, "mean_absolute_difference_in_changes_between_members_as_percent_of_their_mean_size": 22.3}, "rev-vdW-DF2 against r²SCAN+rVV10": {"on_each_member's_sign": {"agree": 3, "disagree": 0}, "on_each_pair's_order": {"agree": 3, "disagree": 0}, "mean_difference": -0.35, "mean_absolute_difference_as_percent_of_the_mean_size": 11.5, "mean_absolute_difference_in_changes_between_members_as_percent_of_their_mean_size": 17.0}, "HSE06 against r²SCAN+rVV10": {"on_each_member's_sign": {"agree": 3, "disagree": 0}, "on_each_pair's_order": {"agree": 3, "disagree": 0}, "mean_difference": -0.837, "mean_absolute_difference_as_percent_of_the_mean_size": 27.6, "mean_absolute_difference_in_changes_between_members_as_percent_of_their_mean_size": 4.3}}}]}